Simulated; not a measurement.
{"formula": "BaAg2Ga5", "space_group": "Immm", "property": "plasma frequency and Fermi velocity", "method": {"name": "r²SCAN", "program": "The DFT code and BoltzTraP2 26.3.1", "known_error": "In our tests on 28 metals, its plasma frequencies missed the measured ones by 13% in the median and were mostly too high, most of all in the magnets Fe and FeSn, at 1.7 and 2.6 times the measured."}, "notes": ["BoltzTraP2 interpolated the bands from 4063 irreducible k-points. The sums over the Fermi surface are at 300 K, without spin–orbit coupling. The plasma frequency is Drude's, unscreened. All electrons are taken to have one mean free path λ, which isn't calculated. Correlations that make electrons heavier are left out."], "structure": {"cell": {"a": 4.401, "b": 7.311, "c": 10.484}, "sites": [["Ba", "2a", 0, 0, 0], ["Ag", "4j", 0.5, 0, 0.255], ["Ga", "2d", 0.5, 0, 0.5], ["Ga", "8l", 0, 0.1827, 0.3651]], "relaxed_in": "r²SCAN", "starting_structure": "a guess, made by putting other elements into a known structure and scaling its cell"}, "values": {"plasma_frequency_eV": 5.16, "rms_fermi_velocity_1e5_m_per_s": 7.85, "resistivity_times_mean_free_path_1e-16_ohm_m2": 15.3, "lowest_plasma_frequency_eV": 4.74, "highest_plasma_frequency_eV": 5.64, "resistivity_times_mean_free_path_along_best_axis_1e-16_ohm_m2": 13.1, "resistivity_times_mean_free_path_along_worst_axis_1e-16_ohm_m2": 17.7}, "ground_state": {"method": "r²SCAN", "program": "dft", "energy_above_hull_meV_per_atom": 99, "magnetic_order": "none"}, "notes_on_the_results": {"notes": ["The plasma frequency is 5.64 eV along a, 5.08 along c and 4.74 along b, with a root mean square of 5.16. On their own k-mesh, these sums have 0.35 states per eV and atom at the Fermi level.", "The resistivity times λ is 13.1 × 10⁻¹⁶ Ω m² along a, 15.9 along c and 17.7 along b, with a harmonic mean of 15.3."]}, "run_times": {"this_property": ["r²SCAN single point with band energies (8 atoms, 288 k-points, bands at 98 k-points): 43 s on 4 vCPUs (Intel Xeon).", "r²SCAN single point with band energies, 9 runs (8 atoms, 288 k-points): from 16 s (bands at 200 k-points) to 70 s (bands at 2,032 k-points) on 16 vCPUs (Intel Xeon), summing to 4.7 min.", "BoltzTraP2, band interpolation and Boltzmann transport, 4 runs (8 atoms, 4 bands): from 7 s (98 irreducible k-points) to 15 s (1,408 irreducible k-points) on 4 vCPUs (AMD EPYC), summing to 37 s.", "BoltzTraP2, band interpolation and Boltzmann transport (8 atoms, 4 bands, 4,063 irreducible k-points): 54 s on 32 vCPUs (Intel Xeon).", "Together these used 1.8 vCPU-hours."]}}